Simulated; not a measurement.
{"title": "Electromigration barriers: the divacancy in Hf2Si", "crystal": {"formula": "Hf2Si", "structure": "CuAl2 type", "space group": "I4/mcm (140)", "r²SCAN conventional cell's edges in Å, and its angles": [6.557, 6.557, 5.171, 90.0, 90.0, 90.0]}, "method": "Plane-wave PAW DFT in our DFT code, in a periodic cell of 96 sites, at the perfect crystal's lattice at 0 K, with no spin–orbit coupling or zero-point energy. The learned potential PET-MAD proposed the starting structures, and gives none of the values. Structures and vibrations are r²SCAN's, without spin, with 0.25 eV of Gaussian smearing and k-points about 0.24 Å⁻¹ apart. Energies are single points on an interpolated mesh that is three times as fine, extrapolated from 0.15 eV of smearing to none, each with a search for lower electronic and magnetic states at 0.34 Å⁻¹. PBEsol and RPBE take those structures, scaled to their own volumes of the crystal. The smooth cutoff's middle is 360 eV in r²SCAN and 360 eV in the others. Each energy is corrected to zero pressure, by r²SCAN's stress and bulk modulus. The vibrations of form 2 and the saddle of hop 1 were run separately, in 18 minutes on an H100, and aren't among its listed runs.", "lab_check": "This method missed its lab check. The main method differed from the measured values of 12 energies of vacancies' formation and migration by 12% on average; 5 elements' activation energies of self-diffusion by 3% on average; 5 elements' diffusion coefficients at high temperatures by a factor of 6.9 on average (all too low); 7 tracers' activation energies in compounds by 27% on average (5 too high); and 4 tracers' diffusion coefficients in compounds by a factor of 110 on average (all too low). Those are in Al, Co, Cu, Mo, MoSi2, Ni2Si, Ni3Al, NiAl, TiAl and W, and we found no firm value for Ru, Rh or Ir. Only the compounds' tracers were outside our limits. Compounds were taken as exactly stoichiometric, though a slight excess of one element can move their energies by more than these misses.", "our_tests": "In r²SCAN, in five or six crystals of high symmetry, cells of over twice the size moved 24 single defects' formation energies by 2% on average (0.13 eV at most), and 10 vacancies' barriers by 2% (0.08 eV). One of those cells' 9 searches for an interstitial missed its lowest form, by 0.2 eV. Denser k-points moved such energies by under 1% on average, and prefactors by up to threefold. A second search, on another potential, repeated 20 of 20 defects' barriers, and VASP's single points differed on 13 by under 1% on average (0.04 eV at most). A search can still miss a lower form or route. ", "about": "As this defect travels it carries 1 Hf atom the other way and 1 Si atom the other way. A migration barrier is the highest saddle of the lowest route found on which the defect advances without end, over the lowest form that has the same atoms, which needn't lie on that route. How much it carries depends on its number too, so the activation energy adds its formation energy, with atoms taken from or given to the bulk. That is an effective energy at 300 °C, with the chemical potentials that the bulk's single defects set at the exact composition. Rates are from classical harmonic transition-state theory, with the forms in equilibrium with each other, and are poor for barriers under about 0.15 eV. All methods use r²SCAN's vibrations of all the free atoms, in which any mode under 1.0 THz counts as that, but for a saddle's unstable one. Diffusion is that of a walk on the listed hops. A hop with no prefactor of its own takes that of r²SCAN's limiting one, and a form with no vibrations of its own takes the entropy of r²SCAN's lowest. The walk's count of parallel paths can be threefold off. The temperatures stand for a working chip, an accelerated test and the hottest step in making its wiring, at zero pressure. The current's force isn't calculated here. Lengths are in Å, volumes in Å³, charges in e and moments in μB. Bader charges are rough, and are left out where the program found their basins unstable.", "search": {"about": "The potential tried hops of near atoms of either element into an empty site, and of two in a chain where one alone fell back. The defect had to stay within about 5 Å across, with at most three further misplaced atoms or empty sites. It sought no saddle over 7 eV. r²SCAN screened the likely hops by single points, and refined the lowest routes by climbing-image elastic bands.", "on the potential": {"forms": 139, "elastic bands": 277}, "in r²SCAN": {"single points": 15, "relaxations": 3, "elastic bands": 6}}, "effective formation energy of its lowest form, eV": {"r²SCAN": 6.18, "PBEsol": 6.05, "RPBE": 5.57, "spread": "0.61 eV, or 10% of their mean size"}, "binding energy of form 1 against its parts far apart (Si vacancy and Hf vacancy), in eV, positive if bound": {"r²SCAN": 0.57, "PBEsol": 0.54, "RPBE": 0.5}, "supercell": [[0.0, 13.1143, 0.0], [-13.1143, 0.0, 0.0], [-6.5571, 6.5571, 10.3427]], "perfect crystal, in r²SCAN": {"Si": {}, "Hf": {}}, "forms, with energies over each method's lowest": [{"form": 1, "energy, eV": {"r²SCAN": 0.0, "PBEsol": 0.01, "RPBE": 0.0}, "in r²SCAN": {"parts": [{"part": "Si vacancy", "neighbours": {"Si": "1 at 2.59, 1 at 2.61", "Hf": "1 at 2.74, 4 at 2.78, 1 at 2.79, 1 at 2.81"}, "neighbours in the perfect cell": {"Si": "2 at 2.59", "Hf": "8 at 2.79"}}, {"part": "Hf vacancy", "neighbours": {"Si": "2 at 2.74, 1 at 2.77", "Hf": "1 at 2.76, 2 at 3.06, 2 at 3.35, 2 at 3.37"}, "neighbours in the perfect cell": {"Si": "4 at 2.79", "Hf": "1 at 2.91, 2 at 3.11, 4 at 3.30"}}], "the parts' distances from each other": [2.79], "structure": {"elements, in order": "Si31Hf63", "positions": [[-6.5593, 13.0989, 3.902], [-13.114, 13.1158, 1.2948], [-13.119, 13.1186, 3.8659], [-9.8356, 3.2816, 3.8819], [-9.8362, 16.3983, 6.4714], [-6.5559, 6.5315, 1.2809], [-6.5608, 6.5602, 3.8823], [-3.2774, 3.2771, 3.8687], [-16.3919, 16.39, 6.4629], [-13.1077, 6.5522, 1.2936], [-13.1134, 6.5553, 3.8686], [-13.1162, 6.547, 6.4849], [-13.1144, 6.5925, 9.0431], [-9.8324, 9.8376, 3.8764], [-9.8289, 9.8411, 6.464], [-6.5597, 6.5597, 6.4707], [-6.5521, 6.559, 9.0481], [-3.2823, 9.841, 3.8682], [-16.3915, 9.8363, 6.4595], [-16.3615, 9.8281, 9.0688], [-9.8014, 3.2688, 1.2828], [-13.1196, 13.1207, 6.4534], [-13.112, 13.0928, 9.0605], [-9.8779, 9.8352, 9.0663], [-3.3289, 3.2718, 1.2725], [-6.5533, 13.1152, 6.4539], [-6.5514, 13.1095, 9.0574], [-16.3877, 16.3894, 9.0542], [-9.8254, 9.8385, 1.2918], [-9.8344, 16.3889, 9.0502], [-3.2855, 9.8393, 1.2942], [-7.6074, 2.2206, 2.6619], [-4.3716, 14.1689, 2.5739], [-2.238, 1.0234, -0.0064], [-12.0782, 2.2543, 0.0028], [-14.1534, 2.2592, 2.5742], [-10.8484, 14.1348, 2.5795], [-8.7922, 1.0116, -0.008], [-8.7925, 5.5128, 2.5789], [-10.8665, 5.5375, 5.1734], [-7.5924, 4.3117, 5.1751], [-5.5457, 4.3043, 2.634], [-5.5372, 8.8077, -0.0003], [-7.5752, 8.8156, 2.5821], [-4.3102, 7.5877, 2.5841], [-2.2429, 7.587, 0.0036], [-2.2519, 5.5268, 2.5811], [-4.3088, 5.5248, 5.1644], [-14.1438, 4.3065, 5.1607], [-12.0766, 4.305, 2.5824], [-12.0845, 8.8099, 0.0022], [-14.1408, 8.8093, 2.5793], [-10.854, 7.5785, 2.5842], [-8.7964, 7.5782, 0.0009], [-12.087, 8.8086, 5.1912], [-14.1505, 8.8124, 7.7032], [-10.8955, 7.62, 7.7871], [-8.812, 7.5921, 5.181], [-8.7834, 12.0821, 2.5988], [-10.8631, 12.0856, 5.1666], [-7.584, 10.8604, 5.179], [-5.5364, 10.8834, 2.5909], [-5.527, 8.8099, 5.1683], [-7.5892, 8.8167, 7.7625], [-17.4202, 7.5909, 7.7624], [-15.3609, 7.584, 5.1698], [-2.293, 12.1198, 2.5693], [-4.3042, 12.0913, 5.171], [-14.1485, 10.8709, 5.1598], [-12.0829, 10.8642, 2.5774], [-15.346, 12.0691, 7.765], [-10.8486, 5.5172, 0.0014], [-7.4801, 4.1983, 0.0023], [-12.0814, 10.8903, 7.6966], [-12.0869, 15.3677, 5.1675], [-14.1442, 15.3626, 7.761], [-10.8671, 14.1468, 7.7547], [-8.8079, 14.147, 5.1778], [-8.8059, 12.0895, 7.7656], [-4.294, 5.543, -0.005], [-1.0475, 4.2998, 0.0013], [-5.5201, 10.8627, 7.7682], [-5.5306, 15.3645, 5.1468], [-7.5807, 15.3639, 7.7704], [-17.4117, 14.1312, 7.7691], [-15.3745, 14.148, 5.1499], [-15.3694, 5.5276, 7.7576], [-10.8535, 12.0892, 0.0002], [-7.5819, 10.8858, -0.0134], [-12.0904, 17.4201, 7.7623], [-8.8272, 5.5475, 7.7731], [-4.3271, 12.0558, -0.0176], [-1.0309, 10.8671, 0.0012], [-5.5261, 17.4202, 7.7646]]}}}, {"form": 2, "energy, eV": {"r²SCAN": 0.16, "PBEsol": 0.0, "RPBE": 0.21}, "in r²SCAN": {"parts": ["Si vacancy", "Si vacancy", "Si on Hf's site"], "the parts' distances from each other, from an antisite's lattice site": [2.59, 2.79, 2.79], "its vibrations' entropy over form 1's, with thermal expansion, in k": 0.0, "its share of these defects at 300 °C": 0.02}}, {"form": 3, "energy, eV": {"r²SCAN": 0.45, "PBEsol": 0.37, "RPBE": 0.46}, "in r²SCAN": {"parts": ["Si vacancy", "Si vacancy", "Si on Hf's site"], "the parts' distances from each other, from an antisite's lattice site": [5.31, 2.79, 2.79]}}], "hops, with energies likewise": [{"hop": 1, "from form": 1, "to form": 1, "moves": ["Hf goes 3.02 Å, from Hf's site to Hf's site"], "saddle, eV": {"r²SCAN": 0.85, "PBEsol": 0.71, "RPBE": 0.72}, "r²SCAN Vineyard prefactor from form 1, THz": 25.0}, {"hop": 2, "from form": 1, "to form": 2, "moves": ["Si goes 3.05 Å along about ⟨121⟩, from Si's site to Hf's site"], "saddle, eV": {"r²SCAN": 0.95, "PBEsol": 0.83, "RPBE": 0.87}, "r²SCAN Vineyard prefactor from form 1, THz": 95.0}, {"hop": 3, "from form": 1, "to form": 3, "moves": ["Si goes 2.99 Å along about ⟨21-1⟩, from Si's site to Hf's site"], "saddle, eV": {"r²SCAN": 1.19, "PBEsol": 1.11, "RPBE": 1.1}, "note": "To within 0.15 Å, its saddle is also that of hop 4, and they share its rate in the diffusion."}, {"hop": 4, "from form": 1, "to form": 3, "moves": ["Si goes 2.6 Å along about ⟨21-2⟩, from Si's site to Hf's site"], "saddle, eV": {"r²SCAN": 1.19, "PBEsol": 1.11, "RPBE": 1.1}, "note": "To within 0.15 Å, its saddle is also that of hop 3, and they share its rate in the diffusion."}, {"hop": 5, "from form": 1, "to form": 1, "moves": ["Hf goes 3.45 Å along about ⟨10-2⟩, from Hf's site to Hf's site"], "saddle, eV": {"r²SCAN": 1.72, "PBEsol": 1.49, "RPBE": 1.54}, "r²SCAN Vineyard prefactor from form 1, THz": 12.0}], "directions": {"in the basal plane": {"the hops in one period of r²SCAN's route, each in some orientation and sense": [5, 1, 5, 4, 3], "limiting hop": {"r²SCAN": 5, "PBEsol": 5, "RPBE": 5}, "migration barrier, eV": {"r²SCAN": 1.72, "PBEsol": 1.49, "RPBE": 1.54, "spread": "0.23 eV, or 14% of their mean size"}, "activation energy, with its formation, eV": {"r²SCAN": 7.9, "PBEsol": 7.54, "RPBE": 7.12, "spread": "0.78 eV, or 10% of their mean size"}, "r²SCAN migration volume": -1.2, "rates": {"r²SCAN unstable mode, i THz": 1.1, "r²SCAN Vineyard prefactor from form 1, in the fixed cell, THz": 12.0, "prefactor with thermal expansion, as used, THz": 9.3, "prefactor in a method with another limiting hop or lowest form, from r²SCAN's vibrations of those, with thermal expansion, as used, THz": {"PBEsol": 9.5}, "log10 of the passages over one such saddle each way, per second, over the number of defects in the lowest form": {"100 °C": {"r²SCAN": -10.3, "PBEsol": -7.2, "RPBE": -7.9, "spread": 3.1}, "300 °C": {"r²SCAN": -2.1, "PBEsol": -0.1, "RPBE": -0.6, "spread": 2.0}, "400 °C": {"r²SCAN": 0.1, "PBEsol": 1.8, "RPBE": 1.4, "spread": 1.7}}}, "log10 of the defect's own diffusion coefficient at 300 °C, in cm²/s": {"r²SCAN": -17.7, "PBEsol": -15.8, "RPBE": -16.2}, "limiting saddle, in r²SCAN": {"moving atoms": [{"element": "Hf", "off the straight line": 0.64, "neighbours": {"Hf": "2 at 2.83, 2 at 3.14", "Si": "2 at 2.94"}}], "structure": {"elements, in order": "Si31Hf63", "positions": [[-6.5239, 13.1545, 3.8003], [-13.1143, 13.1211, 1.2929], [-13.0989, 13.1239, 3.8835], [-9.8207, 3.3001, 3.8786], [-9.8471, 16.4133, 6.4687], [-6.5571, 6.5315, 1.2929], [-6.5711, 6.5511, 3.8677], [-3.2613, 3.2918, 3.881], [-16.3903, 16.3961, 6.4705], [-13.1143, 6.5578, 1.2928], [-13.1179, 6.5638, 3.8841], [-13.1242, 6.5781, 6.4939], [-13.1475, 6.5974, 9.1282], [-9.8299, 9.8491, 3.8717], [-9.8243, 9.8562, 6.4597], [-6.5743, 6.5663, 6.4662], [-6.5725, 6.5667, 9.0449], [-3.278, 9.8336, 3.8791], [-16.3954, 9.839, 6.4579], [-16.41, 9.8489, 9.0474], [-9.788, 3.2633, 1.2919], [-13.0971, 13.1235, 6.4621], [-13.1003, 13.1082, 9.0606], [-9.8507, 9.8572, 9.0498], [-3.3262, 3.2632, 1.2938], [-6.5472, 13.1352, 6.4345], [-6.5535, 13.1209, 9.0443], [-16.3934, 16.3908, 9.0493], [-9.8342, 9.8354, 1.2898], [-9.8415, 16.4063, 9.0567], [-3.2801, 9.8354, 1.2959], [-6.5573, 1.5818, 1.293], [-4.165, 14.0942, 2.6712], [-2.2475, 1.034, 0.014], [-12.0914, 2.2611, 0.0024], [-14.1372, 2.2611, 2.5834], [-10.8668, 14.1483, 2.5717], [-8.9493, 0.9799, -0.0855], [-8.8078, 5.5247, 2.5748], [-10.8786, 5.5519, 5.1889], [-7.5879, 4.3298, 5.2147], [-5.562, 4.2561, 2.6125], [-5.5373, 8.8203, 0.0054], [-7.5769, 8.8203, 2.5803], [-4.3172, 7.5838, 2.586], [-2.249, 7.5869, -0.0046], [-2.2536, 5.5306, 2.5804], [-4.3284, 5.5171, 5.1568], [-14.1404, 4.3228, 5.1817], [-12.0618, 4.3137, 2.5883], [-12.0871, 8.8101, 0.0005], [-14.1414, 8.8101, 2.5852], [-10.8653, 7.5869, 2.5903], [-8.7971, 7.5838, -0.0003], [-12.0838, 8.8167, 5.202], [-14.1681, 8.8117, 7.7594], [-10.9106, 7.6322, 7.8144], [-8.8172, 7.6041, 5.1799], [-8.7866, 12.0855, 2.5535], [-10.8298, 12.1143, 5.1562], [-7.5742, 10.8936, 5.1421], [-5.5151, 10.898, 2.5942], [-5.5348, 8.8174, 5.159], [-7.5932, 8.8267, 7.7603], [-17.4442, 7.5995, 7.7518], [-15.3705, 7.5829, 5.1716], [-2.2204, 12.0683, 2.5913], [-4.2927, 12.0921, 5.178], [-14.1369, 10.8671, 5.1728], [-12.0849, 10.8668, 2.5806], [-15.3431, 12.0743, 7.7716], [-10.8607, 5.5306, 0.0053], [-7.5523, 4.2561, -0.0268], [-12.0835, 10.8869, 7.7137], [-12.0782, 15.3838, 5.1681], [-14.1366, 15.3745, 7.7694], [-10.8542, 14.1612, 7.7485], [-8.7608, 14.1893, 5.114], [-8.7928, 12.1091, 7.7395], [-4.3064, 5.5247, 0.0109], [-1.0525, 4.3137, -0.0026], [-5.531, 10.88, 7.7467], [-5.5033, 15.3688, 5.169], [-7.5876, 15.3738, 7.7263], [-17.4152, 14.14, 7.7567], [-15.3415, 14.1566, 5.1766], [-15.3787, 5.535, 7.7504], [-10.8938, 12.0683, -0.0055], [-7.5992, 10.8981, -0.0085], [-12.0971, 17.4508, 7.7863], [-8.8416, 5.5571, 7.7722], [-4.3277, 12.0855, 0.0322], [-1.0294, 10.8668, 0.0051], [-5.5345, 17.4242, 7.7556]]}}}, "along c": {"the hops in one period of r²SCAN's route, each in some orientation and sense": [2, 2, 1, 2, 2, 1], "limiting hop": {"r²SCAN": 2, "PBEsol": 2, "RPBE": 2}, "migration barrier, eV": {"r²SCAN": 0.95, "PBEsol": 0.83, "RPBE": 0.87, "spread": "0.12 eV, or 14% of their mean size"}, "activation energy, with its formation, eV": {"r²SCAN": 7.13, "PBEsol": 6.87, "RPBE": 6.44, "spread": "0.68 eV, or 10% of their mean size"}, "r²SCAN migration volume": -4.2, "rates": {"r²SCAN unstable mode, i THz": 3.9, "r²SCAN Vineyard prefactor from form 1, in the fixed cell, THz": 95.0, "prefactor with thermal expansion, as used, THz": 35.0, "prefactor in a method with another limiting hop or lowest form, from r²SCAN's vibrations of those, with thermal expansion, as used, THz": {"PBEsol": 35.0}, "log10 of the passages over one such saddle each way, per second, over the number of defects in the lowest form": {"100 °C": {"r²SCAN": 0.7, "PBEsol": 2.4, "RPBE": 1.7, "spread": 1.7}, "300 °C": {"r²SCAN": 5.2, "PBEsol": 6.3, "RPBE": 5.9, "spread": 1.1}, "400 °C": {"r²SCAN": 6.4, "PBEsol": 7.4, "RPBE": 7.0, "spread": 1.0}}}, "log10 of the defect's own diffusion coefficient at 300 °C, in cm²/s": {"r²SCAN": -10.7, "PBEsol": -9.7, "RPBE": -9.9}, "limiting saddle, in r²SCAN": {"moving atoms": [{"element": "Si", "off the straight line": 0.41, "neighbours": {"Hf": "1 at 2.71, 1 at 2.84, 2 at 2.88, 1 at 3.35, 2 at 3.44"}}], "structure": {"elements, in order": "Si31Hf63", "positions": [[-6.5578, 13.0914, 3.8922], [-13.124, 13.1126, 1.2965], [-13.1247, 13.1118, 3.8701], [-9.8205, 3.2689, 3.8667], [-9.8342, 16.394, 6.4703], [-6.5535, 6.5273, 1.2694], [-6.5585, 6.5542, 3.8732], [-3.2734, 3.2718, 3.8586], [-16.386, 16.3982, 6.4673], [-13.1025, 6.5562, 1.2846], [-13.1071, 6.559, 3.8882], [-13.1023, 6.5585, 6.4212], [-12.8196, 7.5992, 9.9556], [-9.8311, 9.8323, 3.8693], [-9.8305, 9.8304, 6.4705], [-6.5635, 6.5522, 6.4627], [-6.5636, 6.5555, 9.0394], [-3.2775, 9.8381, 3.8619], [-16.3891, 9.8295, 6.4602], [-16.3735, 9.8283, 9.057], [-9.8115, 3.275, 1.2811], [-13.1152, 13.1117, 6.4624], [-13.1101, 13.0827, 9.0622], [-9.8421, 9.8533, 9.055], [-3.297, 3.2935, 1.2729], [-6.5482, 13.1174, 6.4477], [-6.545, 13.1144, 9.0454], [-16.3741, 16.4002, 9.048], [-9.8225, 9.8368, 1.2858], [-9.8388, 16.3946, 9.0462], [-3.2832, 9.8378, 1.2875], [-7.5853, 2.1807, 2.5793], [-4.4005, 14.18, 2.5135], [-2.2444, 1.0326, -0.0069], [-12.0854, 2.2494, -0.0017], [-14.1458, 2.2602, 2.5734], [-10.8651, 14.1319, 2.5846], [-8.9455, 1.0128, 0.01], [-8.7845, 5.5048, 2.567], [-10.8508, 5.5299, 5.1636], [-7.5894, 4.3019, 5.1634], [-5.5346, 4.301, 2.6199], [-5.5451, 8.8239, -0.0039], [-7.5763, 8.8153, 2.5705], [-4.3085, 7.5872, 2.5782], [-2.2386, 7.5904, -0.004], [-2.239, 5.5293, 2.5752], [-4.3044, 5.5172, 5.1629], [-14.1416, 4.3032, 5.1646], [-12.0747, 4.3115, 2.5813], [-12.0782, 8.8108, -0.0081], [-14.1386, 8.8029, 2.5722], [-10.8504, 7.5742, 2.5741], [-8.7932, 7.5799, -0.0054], [-12.0816, 8.8155, 5.1719], [-14.1584, 8.7563, 7.7316], [-10.9196, 7.6182, 7.7996], [-8.8118, 7.5884, 5.1785], [-8.8032, 12.0809, 2.5967], [-10.863, 12.0753, 5.1664], [-7.583, 10.8556, 5.1766], [-5.528, 10.8725, 2.587], [-5.5244, 8.8062, 5.1609], [-7.5854, 8.8159, 7.7589], [-17.4217, 7.5779, 7.7558], [-15.367, 7.5825, 5.1609], [-2.3006, 12.1198, 2.562], [-4.2992, 12.0888, 5.1668], [-14.1472, 10.8629, 5.1688], [-12.0872, 10.8591, 2.5783], [-15.3418, 12.0616, 7.7655], [-10.849, 5.5201, -0.004], [-7.4626, 4.1496, -0.0037], [-12.0809, 10.8556, 7.7214], [-12.0804, 15.366, 5.1722], [-14.1304, 15.3768, 7.7646], [-10.8648, 14.1461, 7.7552], [-8.8051, 14.1411, 5.1728], [-8.7951, 12.0895, 7.7545], [-4.2832, 5.5472, -0.0052], [-1.0287, 4.3081, -0.0038], [-5.519, 10.8682, 7.7527], [-5.5253, 15.3631, 5.1384], [-7.5797, 15.3601, 7.7581], [-17.4043, 14.1343, 7.7586], [-15.3723, 14.148, 5.153], [-15.3403, 5.5506, 7.7625], [-10.888, 12.0631, -0.0058], [-7.5887, 10.9231, 0.0033], [-12.0825, 17.4452, 7.7521], [-8.8378, 5.5497, 7.7694], [-4.3056, 12.0757, -0.016], [-1.0302, 10.8629, -0.0029], [-5.5279, 17.4163, 7.7592]]}}}}, "for reference, copper's vacancy, calculated alike": {"migration barrier, eV": {"r²SCAN": 0.81, "PBEsol": 0.82, "RPBE": 0.69}, "activation energy, with its formation, eV": {"r²SCAN": 1.96, "PBEsol": 2.07, "RPBE": 1.68}}, "run_times": ["r²SCAN relaxation of the crystal, and its stresses in each functional, in our DFT code (6 atoms): 113 s on 16 vCPUs (AMD EPYC).", "r²SCAN relaxation in our DFT code (96 atoms): 17 s on 16 vCPUs (AMD EPYC).", "r²SCAN single point, with a search for lower electronic states, in our DFT code (96 atoms): 505 s on 16 vCPUs (AMD EPYC).", "PBEsol single point, with a search for lower electronic states, in our DFT code (96 atoms): 305 s on 16 vCPUs (AMD EPYC).", "RPBE single point, with a search for lower electronic states, in our DFT code (96 atoms): 303 s on 16 vCPUs (AMD EPYC).", "r²SCAN vibrations in our DFT code, 5 runs (94 to 96 atoms): 15 to 840 s each on one H200.", "search for forms and paths on a learned potential (94 atoms): 3,748 s on 16 vCPUs (AMD EPYC).", "r²SCAN single points on proposed structures in our DFT code, 3 runs (94 atoms): 16 to 19 s each on one H200.", "r²SCAN relaxation in our DFT code, 3 runs (94 atoms): 11 to 13 s each on one H200.", "r²SCAN climbing-image elastic band in our DFT code, 6 runs (94 atoms): 26 to 41 s each on one H200.", "r²SCAN single point, with a search for lower electronic states, in our DFT code, 8 runs (94 atoms): 25 to 76 s each on one H200.", "PBEsol single point, with a search for lower electronic states, in our DFT code, 8 runs (94 atoms): 16 to 21 s each on one H200.", "RPBE single point, with a search for lower electronic states, in our DFT code, 8 runs (94 atoms): 18 to 22 s each on one H200."]}